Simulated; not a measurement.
{"material": "amorphous Ta₄₀Si₃₉Y₁₂Ti₉ oxide", "family": "silicate, aluminate and oxynitride glasses", "design": {"Al": 0, "Mg": 0, "Sr": 0, "La": 0, "Y": 12, "Sc": 0, "Ta": 40, "Ti": 9, "nitrogen": 0}, "nominal_atomic_percent": {"Ta": 12.74, "Si": 12.42, "Y": 3.82, "Ti": 2.87, "O": 68.15}, "method": "One small cell of this glass, which a learned potential quenched from the melt. r²SCAN in the DFT code relaxed the atoms without spin, in a cell whose volume the potential had set, and HSE06 was run on the result. A gap lies between a cell's highest filled and lowest empty levels at Γ, so tail and defect states count. The formation energy is from the elements' crystals and O₂ and N₂ molecules, with no correction. The quench is many orders of magnitude faster than any real melt's, and the glass has no hydrogen or pores, so a deposited film may be denser or lighter. This composition may crystallise or unmix when it is really melted.", "check_against_measurements": "None of these values has been checked against measurements.", "atoms_in_the_cell": {"O": 54, "Si": 10, "Ta": 10, "Ti": 3, "Y": 2}, "shows_crystalline_order": false, "formation_energy_ev_per_atom": -3.024, "r2scan_gap_ev": 3.33, "hse06_gap_ev": 4.576, "relaxation": {"converged": true, "steps": 11, "energy_change_ev": -0.264, "largest_force_left_ev_per_angstrom": 0.018}, "structure_from_the_learned_potential": {"cubic_cell_side_angstrom": 10.536, "positions_angstrom": {"O": [[9.997, 5.32, 4.723], [7.365, 7.141, 5.574], [3.395, 8.261, 9.689], [4.308, 2.134, 3.235], [2.983, 2.565, 7.44], [3.324, 5.165, 4.499], [9.95, 5.798, 1.472], [10.154, 10.002, 0.2], [1.223, 4.544, 6.531], [10.485, 7.875, 2.966], [7.654, 1.464, 9.814], [4.717, 3.04, 5.669], [10.331, 8.173, 8.909], [6.573, 4.089, 7.966], [4.367, 9.364, 5.144], [5.97, 4.176, 3.563], [2.205, 0.122, 4.134], [8.727, 7.83, 0.59], [7.235, 9.522, 4.344], [1.571, 1.18, 9.147], [8.92, 3.268, 2.371], [0.365, 9.352, 5.473], [7.94, 6.49, 2.991], [6.583, 1.621, 4.409], [1.794, 6.273, 8.691], [4.413, 5.397, 1.789], [0.658, 1.617, 6.673], [4.855, 7.539, 7.068], [7.68, 0.688, 2.207], [2.519, 7.699, 4.381], [9.245, 4.447, 7.282], [5.287, 6.87, 4.093], [9.024, 10.341, 7.186], [1.873, 2.973, 4.408], [6.48, 9.739, 7.036], [7.234, 5.72, 0.602], [7.394, 4.419, 5.544], [9.117, 0.818, 4.395], [9.958, 2.116, 0.286], [5.614, 1.453, 8.076], [2.675, 10.535, 6.955], [3.588, 8.042, 1.847], [6.569, 3.236, 0.916], [10.377, 6.771, 6.773], [1.472, 1.984, 1.862], [1.304, 7.672, 0.669], [4.529, 3.505, 9.828], [3.858, 4.938, 7.341], [8.023, 2.122, 7.054], [2.076, 8.071, 7.135], [2.295, 10.133, 0.798], [1.711, 5.84, 2.52], [7.973, 9.488, 9.282], [4.912, 6.048, 9.586]], "Si": [[10.307, 5.177, 6.31], [8.409, 6.469, 1.402], [5.469, 2.771, 4.211], [2.685, 8.561, 0.589], [9.264, 8.851, 9.975], [7.607, 0.499, 3.84], [7.815, 3.725, 6.946], [0.839, 7.378, 7.964], [1.968, 1.289, 7.573], [0.622, 6.909, 1.901]], "Ta": [[2.901, 4.02, 5.849], [5.529, 4.806, 0.438], [3.698, 6.826, 8.38], [0.861, 0.864, 0.311], [3.585, 6.609, 3.166], [8.124, 2.15, 1.063], [4.889, 3.146, 8.045], [2.447, 9.257, 5.464], [7.461, 0.526, 8.16], [5.97, 8.553, 5.74]], "Ti": [[10.053, 0.397, 5.909], [6.793, 5.676, 4.301], [2.559, 1.671, 3.318]], "Y": [[9.4, 7.716, 4.738], [0.224, 4.063, 3.006]]}}, "structure_relaxed_by_dft": {"cubic_cell_side_angstrom": 10.536, "positions_angstrom": {"O": [[9.986, 5.299, 4.703], [7.329, 7.122, 5.548], [3.369, 8.266, 9.657], [4.301, 2.131, 3.242], [3.0, 2.568, 7.456], [3.302, 5.195, 4.525], [9.958, 5.76, 1.455], [10.179, 9.985, 0.192], [1.214, 4.566, 6.511], [10.492, 7.843, 2.943], [7.778, 1.504, 9.779], [4.714, 3.051, 5.689], [10.35, 8.192, 8.865], [6.544, 4.052, 7.927], [4.383, 9.392, 5.192], [5.935, 4.182, 3.582], [2.181, 0.132, 4.181], [8.761, 7.799, 0.557], [7.283, 9.53, 4.402], [1.549, 1.238, 9.167], [8.879, 3.277, 2.374], [0.348, 9.352, 5.49], [7.958, 6.509, 2.972], [6.569, 1.628, 4.417], [1.789, 6.29, 8.673], [4.427, 5.334, 1.759], [0.648, 1.675, 6.687], [4.863, 7.547, 7.083], [7.681, 0.677, 2.24], [2.558, 7.749, 4.318], [9.237, 4.413, 7.265], [5.281, 6.87, 4.052], [9.084, 10.41, 7.236], [1.863, 2.978, 4.405], [6.518, 9.728, 7.056], [7.236, 5.691, 0.603], [7.406, 4.424, 5.518], [9.118, 0.882, 4.424], [9.947, 2.069, 0.382], [5.631, 1.412, 8.161], [2.621, 0.016, 6.992], [3.586, 7.957, 1.78], [6.526, 3.196, 0.933], [10.346, 6.755, 6.758], [1.49, 1.984, 1.887], [1.292, 7.652, 0.64], [4.535, 3.494, 9.806], [3.828, 4.986, 7.345], [7.977, 2.112, 7.008], [2.082, 8.045, 7.07], [2.289, 10.105, 0.793], [1.723, 5.817, 2.498], [7.991, 9.498, 9.287], [4.889, 6.051, 9.6]], "Si": [[10.278, 5.17, 6.29], [8.422, 6.45, 1.386], [5.442, 2.767, 4.224], [2.666, 8.546, 0.563], [9.294, 8.843, 9.955], [7.621, 0.512, 3.886], [7.8, 3.719, 6.912], [0.836, 7.372, 7.916], [1.943, 1.333, 7.587], [0.626, 6.876, 1.88]], "Ta": [[2.916, 4.082, 5.895], [5.528, 4.796, 0.422], [3.69, 6.828, 8.389], [0.86, 0.875, 0.326], [3.575, 6.635, 3.171], [8.089, 2.145, 1.109], [4.906, 3.08, 8.049], [2.49, 9.294, 5.492], [7.502, 0.547, 8.19], [5.979, 8.54, 5.798]], "Ti": [[10.081, 0.424, 5.916], [6.8, 5.671, 4.266], [2.556, 1.674, 3.349]], "Y": [[9.375, 7.763, 4.697], [0.228, 4.033, 2.987]]}}, "run_times": ["a learned potential's quench at 7 K/ps in LAMMPS, 4 melts to a run, 4 runs (398 to 399 atoms): 3,867 to 3,957 s each on 4 vCPUs (AMD EPYC).", "a learned potential's quench of 6 small cells in LAMMPS (82 atoms): 170 s on 4 vCPUs (AMD EPYC).", "r²SCAN relaxation, 6 runs (78 to 82 atoms): 47 to 307 s each on 16 vCPUs (AMD EPYC, Intel Xeon).", "r²SCAN single point, 6 runs (78 to 82 atoms): 8 to 27 s each on 16 vCPUs (AMD EPYC, Intel Xeon).", "HSE06 single point, 6 runs (78 to 82 atoms): 16 to 41 s each on 16 vCPUs (AMD EPYC, Intel Xeon)."]}